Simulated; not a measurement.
{"subject": "Diffusion of Sn along the Σ3 (111)[1-10] symmetric tilt boundary of Rh (fcc)", "series": ["Solutes and the host's own atoms diffusing along the Σ3 (111)[1-10] symmetric tilt boundary of Rh (fcc), in which the moving element changes", "Diffusion of Sn along grain boundaries of Rh (fcc), in which the boundary changes", "Diffusion of Sn along the Σ3 (111)[1-10] symmetric tilt boundary of metals, in which the host changes"], "method": "Plane-wave PAW r²SCAN, at a cutoff of 450 eV, with no spin–orbit coupling, zero-point energy, tunnelling or entropy. The periodic cell has 144 sites and one defect, 9.3 Å from its images. Its size is fixed, as are the atoms at its second boundary, 13.2 Å away. The perfect crystal's cell has 108 sites, and meshes that are about as dense. A learned potential proposed the defect's forms and the hops between them, some of several atoms at once, within about 4.5 Å of the boundary. An optimiser of ours then relaxed on r²SCAN's forces the forms that might be lowest, and the forms and saddles of the lowest routes, aiming at 0.03 eV/Å, on 6 k-points and with a Gaussian smearing of 0.25 eV. Those runs had no spin. Hops in which atoms pass from site to site in a ring round the cell were left out. Each relaxed hop was traced from end to end, in steps that move no atom by more than about 1 Å, so a short one may have no points but its ends and its top. No frequencies were calculated. Each energy is a single point on 30 k-points, with a search for lower electronic states, extrapolated from a smearing of 0.15 eV. There the program solves a few k-points and interpolates to the rest, and the search's trials take a coarser mesh. The other methods are such single points on r²SCAN's deciding structures, on 30 k-points, scaled to their own volume of Rh: PBEsol (360 eV, lengths × 0.9943) and RPBE (360 eV, lengths × 1.0142). Lengths, charges and moments are r²SCAN's. A route is a chain of hops that carries Sn on without end, at least partly along the named direction, and its migration barrier is its highest point over that defect's lowest form. A guest and its vacancy or extra atom travel together, within about half the cell's width, so routes on which they part are left out. Each activation energy counts from the lowest state in its own cell, so where the boundary binds the mover it can have a higher one than the crystal and still carry more. An activation energy adds the cost of forming that defect from the lowest state of Sn in the same cell, with the host's atoms taken from or given to the perfect crystal.", "known_errors": "In random cases without a gap, a second search, twice as hard and on another potential, changed the easiest direction's value by 0.03 eV on average (2% of the mean value), and by over 0.1 eV in 4 of 32, and the other direction's by 0.02 eV on average (1% of the mean value), and by over 0.1 eV in 3 of 32. In tests, mostly of metals' grain boundaries, a new search in a cell of about twice the area changed the easiest direction's value by 0.15 eV on average (8% of the mean value), and by over 0.1 eV in 7 of 12, and the other direction's by 0.13 eV on average (6% of the mean value), and by over 0.1 eV in 3 of 11. One ordered boundary or interface at 0 K isn't a real one, which is more disordered and has many routes.", "lab_check": "This sort missed its lab check, of activation energies in metals. Differences between guests in one metal were off by 0.41 eV, or 148% of their measured size. Differences between metals' self-diffusion were off by 0.50 eV, or 54% of their measured size. Most guests' measurements are of the triple product, which includes segregation, and were compared with the route's top over the guest in the perfect crystal. The median of three of our higher-energy boundaries stood for a polycrystal. Each was taken in its easiest direction, though a real polycrystal needs the harder ones too.", "clean_boundary": {"method": "r²SCAN", "crystal": "fcc", "sigma": 3, "disorientation_deg": 60.0, "energy_J_m2": 0.133, "excess_volume_A": 0.0, "work_of_separation_J_m2": 4.39, "roomiest_hole_radius_A": 1.9, "roomiest_hole_radius_in_the_bulk_A": 1.9, "repeat_in_coincidence_cells": 1, "found_by": "A search of 3,485 trials on interatomic potentials, ranked by the learned PET-MAD, varied the grains' slide, the boundary's number of atoms and its repeat, at the crystal's composition. r²SCAN relaxed the lowest candidates, and this is the lowest of those that ended soundly, or the simplest that ties with it."}, "in_the_perfect_crystal": [{"defect": "Sn on a site", "searched": {"PET-MAD": {"starts": 5, "forms": 1}, "r²SCAN": {"forms": 1}}, "forms": [{"form": "A", "Sn": {"neighbours_A": {"Rh": [2.73, 2.73, 2.73, 2.73, 2.73, 2.73, 2.73, 2.73, 2.73, 2.73, 2.73, 2.73]}, "next_atom_beyond_those_A": 3.8, "Voronoi_volume_A3": 14.4, "from_the_nearest_Rh_site_A": 0.0, "Bader_charge_e": 0.91}, "over_the_lowest_form_eV": {"r²SCAN": 0.0}}], "lowest_form_over_the_lowest_state_of_Sn_here_eV": {"r²SCAN": 0.0, "PBEsol": 0.0, "RPBE": 0.0}}, {"defect": "Sn in place of Rh, with one Rh vacancy", "searched": {"PET-MAD": {"starts": 20, "forms": 4, "paths": 9}, "r²SCAN": {"forms": 2, "paths": 2, "further_tops_looked_at": 1}}, "forms": [{"form": "A", "Sn": {"neighbours_A": {"Rh": [2.67, 2.67, 2.67, 2.67, 2.73, 2.73, 2.79, 2.79, 2.79, 2.79, 2.84]}, "next_atom_beyond_those_A": 3.66, "Voronoi_volume_A3": 15.8, "from_the_nearest_Rh_site_A": 0.15, "Bader_charge_e": 0.87}, "emptiest_Rh_site_before_it_was_emptied": {"neighbours_A": {"Rh": [2.69, 2.69, 2.69, 2.69, 2.69, 2.69, 2.69, 2.69, 2.69, 2.69, 2.69, 2.69]}, "next_atom_beyond_those_A": 3.8, "Voronoi_volume_A3": 13.7}, "nearest_atom_to_that_site_now_A": 2.54, "Sn_to_that_A": 2.54, "over_the_lowest_form_eV": {"r²SCAN": 0.0}}, {"form": "B", "Sn": {"neighbours_A": {"Rh": [2.72, 2.72, 2.72, 2.73, 2.73, 2.73, 2.74, 2.74, 2.74, 2.74, 2.75, 2.75]}, "next_atom_beyond_those_A": 3.79, "Voronoi_volume_A3": 14.5, "from_the_nearest_Rh_site_A": 0.01, "Bader_charge_e": 0.89}, "emptiest_Rh_site_before_it_was_emptied": {"neighbours_A": {"Rh": [2.69, 2.69, 2.69, 2.69, 2.69, 2.69, 2.69, 2.69, 2.69, 2.69, 2.69, 2.69]}, "next_atom_beyond_those_A": 3.8, "Voronoi_volume_A3": 13.7}, "nearest_atom_to_that_site_now_A": 2.61, "Sn_to_that_A": 4.64, "over_the_lowest_form_eV": {"r²SCAN": 0.31}}], "lowest_form_over_the_lowest_state_of_Sn_here_eV": {"r²SCAN": 1.5, "PBEsol": 1.69, "RPBE": 1.39}, "main_hops": [{"hop": 1, "between_forms": ["A", "A"], "atoms_that_move_A": [["Sn", 2.4]], "Sn_at_the_top": {"neighbours_A": {"Rh": [2.49, 2.49, 2.49, 2.49]}, "next_atom_beyond_those_A": 2.97, "Voronoi_volume_A3": 17.8, "Bader_charge_e": 0.93}, "top_over_its_two_ends_eV": {"r²SCAN": [0.87, 0.87]}, "top_over_the_lowest_form_eV": {"r²SCAN": 0.87}}, {"hop": 2, "between_forms": ["A", "B"], "atoms_that_move_A": [["Rh", 2.58]], "Rh_at_the_top": {"neighbours_A": {"Rh": [2.45, 2.46, 2.47, 2.48, 2.87, 2.9, 2.93, 2.94]}, "next_atom_beyond_those_A": 3.42, "Voronoi_volume_A3": 17.2, "Bader_charge_e": 0.07}, "top_over_its_two_ends_eV": {"r²SCAN": [1.92, 1.62]}, "top_over_the_lowest_form_eV": {"r²SCAN": 1.92}}], "lowest_route_in_any_direction": {"hops_in_a_repeat": 7, "repeat_A": 2.69, "highest_hop": 2, "migration_barrier_eV": {"r²SCAN": 1.92, "PBEsol": 2.06, "RPBE": 1.77}}}, {"defect": "Sn as an interstitial, or on a site beside an interstitial Rh atom", "not_calculated": "The learned potential put this defect's forms, and any routes that it found, over 1 eV above another's."}], "at_the_boundary": [{"defect": "Sn on a site", "searched": {"PET-MAD": {"starts": 15, "forms": 3}, "r²SCAN": {"forms": 3}}, "forms": [{"form": "A", "Sn": {"height_A": 2.19, "neighbours_A": {"Rh": [2.72, 2.72, 2.72, 2.72, 2.72, 2.72, 2.73, 2.73, 2.74, 2.74, 2.74, 2.74]}, "next_atom_beyond_those_A": 3.8, "Voronoi_volume_A3": 14.4, "from_the_nearest_Rh_site_A": 0.02, "Bader_charge_e": 0.92}, "over_the_lowest_form_eV": {"r²SCAN": 0.0}}, {"form": "B", "Sn": {"height_A": 4.39, "neighbours_A": {"Rh": [2.72, 2.72, 2.72, 2.72, 2.72, 2.72, 2.73, 2.73, 2.73, 2.73, 2.73, 2.74]}, "next_atom_beyond_those_A": 3.8, "Voronoi_volume_A3": 14.4, "from_the_nearest_Rh_site_A": 0.0, "Bader_charge_e": 0.91}, "over_the_lowest_form_eV": {"r²SCAN": 0.09}}], "lowest_form_over_the_lowest_state_of_Sn_here_eV": {"r²SCAN": 0.0, "PBEsol": 0.0, "RPBE": 0.0}}, {"defect": "Sn in place of Rh, with one Rh vacancy", "searched": {"PET-MAD": {"starts": 59, "forms": 28, "paths": 84}, "r²SCAN": {"forms": 7, "paths": 3, "further_tops_looked_at": 1}}, "forms": [{"form": "A", "Sn": {"height_A": 0.0, "neighbours_A": {"Rh": [2.65, 2.67, 2.68, 2.68, 2.72, 2.72, 2.78, 2.79, 2.79, 2.79, 2.84]}, "next_atom_beyond_those_A": 3.67, "Voronoi_volume_A3": 15.7, "from_the_nearest_Rh_site_A": 0.14, "Bader_charge_e": 0.86}, "emptiest_Rh_site_before_it_was_emptied": {"height_A": 0.0, "neighbours_A": {"Rh": [2.69, 2.69, 2.69, 2.69, 2.69, 2.69, 2.69, 2.69, 2.69, 2.69, 2.69, 2.69]}, "next_atom_beyond_those_A": 3.8, "Voronoi_volume_A3": 13.8}, "nearest_atom_to_that_site_now_A": 2.55, "Sn_to_that_A": 2.55, "over_the_lowest_form_eV": {"r²SCAN": 0.0}}, {"form": "B", "Sn": {"height_A": 2.06, "neighbours_A": {"Rh": [2.66, 2.66, 2.67, 2.67, 2.72, 2.72, 2.78, 2.78, 2.8, 2.8, 2.85]}, "next_atom_beyond_those_A": 3.66, "Voronoi_volume_A3": 15.7, "from_the_nearest_Rh_site_A": 0.17, "Bader_charge_e": 0.88}, "emptiest_Rh_site_before_it_was_emptied": {"height_A": 0.0, "neighbours_A": {"Rh": [2.69, 2.69, 2.69, 2.69, 2.69, 2.69, 2.69, 2.69, 2.69, 2.69, 2.69, 2.69]}, "next_atom_beyond_those_A": 3.8, "Voronoi_volume_A3": 13.8}, "nearest_atom_to_that_site_now_A": 2.52, "Sn_to_that_A": 2.52, "over_the_lowest_form_eV": {"r²SCAN": 0.03}}, {"form": "C", "Sn": {"height_A": 0.0, "neighbours_A": {"Rh": [2.72, 2.72, 2.72, 2.72, 2.72, 2.72, 2.73, 2.73, 2.75, 2.75, 2.76, 2.76]}, "next_atom_beyond_those_A": 3.8, "Voronoi_volume_A3": 14.4, "from_the_nearest_Rh_site_A": 0.01, "Bader_charge_e": 0.87}, "emptiest_Rh_site_before_it_was_emptied": {"height_A": 0.0, "neighbours_A": {"Rh": [2.69, 2.69, 2.69, 2.69, 2.69, 2.69, 2.69, 2.69, 2.69, 2.69, 2.69, 2.69]}, "next_atom_beyond_those_A": 3.8, "Voronoi_volume_A3": 13.8}, "nearest_atom_to_that_site_now_A": 2.6, "Sn_to_that_A": 4.64, "over_the_lowest_form_eV": {"r²SCAN": 0.4}}], "lowest_form_over_the_lowest_state_of_Sn_here_eV": {"r²SCAN": 1.32, "PBEsol": 1.5, "RPBE": 1.23}, "main_hops": [{"hop": 1, "between_forms": ["A", "A"], "atoms_that_move_A": [["Sn", 2.41]], "Sn_at_the_top": {"height_A": 0.0, "neighbours_A": {"Rh": [2.43, 2.52, 2.52, 2.53, 2.92, 2.92, 2.92, 2.92]}, "next_atom_beyond_those_A": 3.47, "Voronoi_volume_A3": 17.7, "Bader_charge_e": 0.93}, "top_over_its_two_ends_eV": {"r²SCAN": [0.84, 0.84]}, "top_over_the_lowest_form_eV": {"r²SCAN": 0.84}}, {"hop": 2, "between_forms": ["A", "C"], "atoms_that_move_A": [["Rh", 2.56]], "Rh_at_the_top": {"height_A": 0.0, "neighbours_A": {"Rh": [2.37, 2.49, 2.49, 2.52, 2.82, 2.82, 2.87, 2.88]}, "next_atom_beyond_those_A": 3.38, "Voronoi_volume_A3": 17.0, "Bader_charge_e": 0.06}, "top_over_its_two_ends_eV": {"r²SCAN": [1.77, 1.36]}, "top_over_the_lowest_form_eV": {"r²SCAN": 1.77}}], "lowest_route_along_[1-10]": {"hops_in_a_repeat": 10, "repeat_A": {"[1-10]": 1.35, "[11-2]": 2.33}, "highest_hop": 2, "migration_barrier_eV": {"r²SCAN": 1.77, "PBEsol": 1.88, "RPBE": 1.62}}, "lowest_route_along_[11-2]": {"hops_in_a_repeat": 10, "repeat_A": {"[1-10]": 1.35, "[11-2]": 2.33}, "highest_hop": 2, "migration_barrier_eV": {"r²SCAN": 1.77, "PBEsol": 1.88, "RPBE": 1.62}}}, {"defect": "Sn as an interstitial, or on a site beside an interstitial Rh atom", "not_calculated": "The learned potential put this defect's forms, and any routes that it found, over 1 eV above another's."}], "result": {"in the perfect crystal": {"carried_in_r²SCAN_by": "Sn in place of Rh, with one Rh vacancy", "activation_energy_eV": {"r²SCAN": 3.42, "PBEsol": 3.75, "RPBE": 3.16}}, "along [1-10]": {"carried_in_r²SCAN_by": "Sn in place of Rh, with one Rh vacancy", "activation_energy_eV": {"r²SCAN": 3.09, "PBEsol": 3.38, "RPBE": 2.85}}, "along [11-2]": {"carried_in_r²SCAN_by": "Sn in place of Rh, with one Rh vacancy", "activation_energy_eV": {"r²SCAN": 3.09, "PBEsol": 3.38, "RPBE": 2.85}}, "segregation_energy_eV_negative_if_bound": {"r²SCAN": -0.04, "PBEsol": -0.03, "RPBE": -0.03}, "easiest_top_over_the_lowest_state_in_the_perfect_crystal_eV": {"r²SCAN": 3.05, "PBEsol": 3.35, "RPBE": 2.82}, "easiest_direction_less_the_perfect_crystal_eV": {"r²SCAN": -0.33, "PBEsol": -0.37, "RPBE": -0.32}, "agreement": "The methods agree on the sign. In r²SCAN, PBEsol and RPBE the activation energy is lower along the boundary. They span 0.05 eV, or 14% of the largest.", "with_the_segregation_energy_counted": {"about": "That difference plus the segregation energy is the change in the activation energy of the flux of Sn, while it's dilute and in equilibrium with the perfect crystal. A strongly bound one soon fills its sites, and then gains less.", "easiest_direction_less_the_perfect_crystal_eV": {"r²SCAN": -0.37, "PBEsol": -0.4, "RPBE": -0.34}, "agreement": "The methods agree on the sign. In r²SCAN, PBEsol and RPBE that flux has a lower activation energy along the boundary. They span 0.06 eV, or 15% of the largest."}, "log10_rates": {"about": "The common logarithm of (kT/h) exp(−E/kT), per second, with that activation energy as E. The prefactor is assumed, and entropies and correlation are left out, so it may be off by a few powers of ten.", "at_100_C": {"easiest direction": {"r²SCAN": -28.8, "PBEsol": -32.8, "RPBE": -25.6, "spread": 7.2}, "perfect crystal": {"r²SCAN": -33.3, "PBEsol": -37.8, "RPBE": -29.8, "spread": 8.0}}, "at_400_C": {"easiest direction": {"r²SCAN": -10.0, "PBEsol": -12.2, "RPBE": -8.2, "spread": 4.0}, "perfect crystal": {"r²SCAN": -12.5, "PBEsol": -14.9, "RPBE": -10.5, "spread": 4.4}}}}, "structures": {"of": "Sn in place of Rh, with one Rh vacancy, at the boundary, relaxed in r²SCAN", "cell_A": [[8.0623, 4.6548, 0.0], [-8.0623, 4.6548, 0.0], [0.0, 0.0, 26.3366]], "boundary_at_z_A": 13.17, "symbols": "Rh Rh Rh Rh Rh Rh Rh Rh Rh Rh Rh Rh Rh Rh Rh Rh Rh Rh Rh Rh Rh Rh Rh Rh Rh Rh Rh Rh Rh Rh Rh Rh Rh Rh Rh Rh Rh Rh Rh Rh Rh Rh Rh Rh Rh Rh Rh Rh Rh Rh Rh Rh Rh Rh Rh Rh Rh Rh Rh Rh Rh Rh Rh Rh Rh Rh Rh Rh Rh Rh Rh Rh Rh Rh Rh Rh Rh Rh Rh Rh Rh Rh Rh Rh Rh Rh Rh Rh Rh Rh Rh Rh Rh Rh Rh Rh Rh Rh Rh Rh Rh Rh Rh Rh Rh Rh Rh Rh Rh Rh Rh Rh Rh Rh Rh Rh Rh Rh Rh Rh Rh Rh Rh Rh Rh Rh Rh Rh Rh Rh Rh Rh Rh Rh Rh Rh Rh Rh Rh Rh Rh Rh Sn", "lowest_form_A": [[-3.36, 5.82, 0.0], [-2.02, 3.49, 0.0], [-0.67, 5.82, 0.0], [0.67, 8.15, 0.0], [0.67, 3.49, 0.0], [2.02, 5.82, 0.0], [3.36, 8.15, 0.0], [2.02, 1.16, 0.0], [3.36, 3.49, 0.0], [4.7, 5.82, 0.0], [6.05, 3.49, 0.0], [7.39, 5.82, 0.0], [-4.7, 5.04, 2.2], [-2.02, 6.59, 4.39], [-3.36, 5.82, 6.58], [-4.71, 5.04, 8.77], [-2.0, 6.59, 10.94], [-2.0, 6.59, 15.39], [-4.71, 5.04, 17.57], [-3.36, 5.82, 19.75], [-2.02, 6.59, 21.95], [-4.7, 5.04, 24.14], [-3.36, 2.71, 2.2], [-0.67, 4.26, 4.39], [-2.02, 3.49, 6.58], [-3.36, 2.7, 8.76], [-0.7, 4.25, 11.0], [-0.7, 4.25, 15.33], [-3.36, 2.7, 17.58], [-2.02, 3.49, 19.76], [-0.67, 4.26, 21.95], [-3.36, 2.71, 24.14], [-2.02, 5.04, 2.2], [0.67, 6.59, 4.39], [-0.68, 5.82, 6.58], [-2.02, 5.04, 8.78], [0.67, 6.59, 10.97], [-0.62, 5.81, 13.17], [0.67, 6.59, 15.37], [-2.02, 5.04, 17.56], [-0.68, 5.82, 19.76], [0.67, 6.59, 21.95], [-2.02, 5.04, 24.14], [-0.67, 7.37, 2.2], [2.01, 8.92, 4.39], [0.67, 8.14, 6.59], [-0.66, 7.37, 8.77], [2.02, 8.93, 10.97], [0.66, 8.15, 13.17], [2.02, 8.93, 15.37], [-0.66, 7.37, 17.57], [0.67, 8.14, 19.75], [2.01, 8.92, 21.95], [-0.67, 7.37, 24.14], [-0.67, 2.72, 2.2], [2.01, 4.27, 4.39], [0.67, 3.49, 6.58], [-0.68, 2.72, 8.78], [2.01, 4.27, 10.97], [0.64, 3.48, 13.17], [2.01, 4.27, 15.36], [-0.68, 2.72, 17.55], [0.67, 3.49, 19.75], [2.01, 4.27, 21.95], [-0.67, 2.72, 24.14], [0.67, 5.04, 2.2], [3.36, 6.59, 4.39], [2.01, 5.81, 6.59], [0.66, 5.04, 8.78], [3.37, 6.59, 10.97], [2.02, 5.82, 13.17], [3.37, 6.59, 15.36], [0.66, 5.04, 17.55], [2.01, 5.81, 19.74], [3.36, 6.59, 21.95], [0.67, 5.04, 24.14], [2.01, 7.37, 2.2], [4.7, 8.92, 4.39], [3.36, 8.14, 6.58], [2.02, 7.37, 8.78], [4.7, 8.88, 10.93], [3.36, 8.11, 13.17], [4.7, 8.88, 15.4], [2.02, 7.37, 17.56], [3.36, 8.14, 19.76], [4.7, 8.92, 21.95], [2.01, 7.37, 24.14], [0.67, 0.39, 2.2], [3.36, 1.94, 4.39], [2.02, 1.16, 6.59], [0.67, 0.39, 8.78], [3.34, 1.94, 10.95], [1.98, 1.16, 13.17], [3.34, 1.94, 15.39], [0.67, 0.39, 17.55], [2.02, 1.16, 19.75], [3.36, 1.94, 21.95], [0.67, 0.39, 24.14], [2.01, 2.71, 2.2], [4.7, 4.26, 4.39], [3.36, 3.49, 6.58], [2.0, 2.72, 8.77], [4.7, 4.26, 10.97], [3.36, 3.5, 13.17], [4.7, 4.26, 15.37], [2.0, 2.72, 17.57], [3.36, 3.49, 19.76], [4.7, 4.27, 21.95], [2.01, 2.71, 24.14], [3.36, 5.04, 2.2], [6.04, 6.59, 4.38], [4.7, 5.82, 6.58], [3.36, 5.04, 8.78], [6.04, 6.61, 11.0], [4.71, 5.84, 13.17], [6.04, 6.61, 15.34], [3.36, 5.04, 17.56], [4.7, 5.82, 19.75], [6.04, 6.59, 21.95], [3.36, 5.04, 24.14], [4.7, 2.71, 2.2], [7.39, 4.27, 4.39], [6.04, 3.5, 6.59], [4.7, 2.71, 8.78], [7.39, 4.27, 10.97], [6.04, 3.52, 13.17], [7.39, 4.27, 15.36], [4.7, 2.71, 17.56], [6.04, 3.5, 19.75], [7.39, 4.27, 21.95], [4.7, 2.71, 24.14], [6.05, 5.04, 2.2], [8.73, 6.59, 4.39], [7.39, 5.82, 6.58], [6.04, 5.04, 8.78], [8.71, 6.6, 10.97], [7.36, 5.86, 13.17], [8.71, 6.6, 15.36], [6.04, 5.04, 17.55], [7.39, 5.82, 19.76], [8.73, 6.59, 21.95], [6.04, 5.04, 24.14], [-3.29, 5.7, 13.17]], "top_of_the_easiest_route_A": [[-3.36, 5.82, 0.0], [-2.02, 3.49, 0.0], [-0.67, 5.82, 0.0], [0.67, 8.15, 0.0], [0.67, 3.49, 0.0], [2.02, 5.82, 0.0], [3.36, 8.15, 0.0], [2.02, 1.16, 0.0], [3.36, 3.49, 0.0], [4.7, 5.82, 0.0], [6.05, 3.49, 0.0], [7.39, 5.82, 0.0], [-4.7, 5.04, 2.2], [-2.02, 6.59, 4.39], [-3.36, 5.82, 6.58], [-4.71, 5.04, 8.77], [-2.01, 6.59, 10.93], [-2.01, 6.59, 15.41], [-4.71, 5.04, 17.57], [-3.36, 5.82, 19.76], [-2.02, 6.59, 21.95], [-4.7, 5.04, 24.14], [-3.36, 2.71, 2.2], [-0.67, 4.26, 4.38], [-2.02, 3.49, 6.57], [-3.36, 2.7, 8.77], [-0.67, 4.32, 10.9], [-0.67, 4.32, 15.43], [-3.36, 2.7, 17.57], [-2.02, 3.49, 19.76], [-0.67, 4.26, 21.95], [-3.36, 2.71, 24.14], [-2.02, 5.04, 2.2], [0.67, 6.6, 4.39], [-0.67, 5.81, 6.56], [-2.03, 5.04, 8.76], [0.69, 6.59, 10.96], [-0.61, 5.82, 13.17], [0.69, 6.58, 15.38], [-2.03, 5.04, 17.58], [-0.67, 5.81, 19.77], [0.67, 6.6, 21.95], [-2.02, 5.04, 24.14], [-0.67, 7.37, 2.2], [2.01, 8.92, 4.39], [0.67, 8.15, 6.59], [-0.67, 7.36, 8.76], [2.01, 8.93, 10.98], [0.69, 8.1, 13.17], [2.01, 8.93, 15.36], [-0.67, 7.36, 17.58], [0.67, 8.15, 19.74], [2.02, 8.92, 21.95], [-0.67, 7.37, 24.14], [-0.67, 2.71, 2.2], [2.01, 4.27, 4.39], [0.67, 3.49, 6.58], [-0.68, 2.72, 8.78], [2.0, 4.26, 10.99], [-0.75, 3.3, 13.17], [2.0, 4.26, 15.34], [-0.68, 2.72, 17.56], [0.67, 3.49, 19.75], [2.01, 4.27, 21.95], [-0.67, 2.71, 24.14], [0.67, 5.04, 2.2], [3.36, 6.59, 4.38], [2.01, 5.82, 6.58], [0.68, 5.04, 8.76], [3.37, 6.59, 10.98], [2.0, 5.77, 13.17], [3.37, 6.59, 15.36], [0.67, 5.04, 17.57], [2.01, 5.82, 19.76], [3.36, 6.59, 21.95], [0.67, 5.04, 24.14], [2.01, 7.37, 2.2], [4.7, 8.92, 4.38], [3.36, 8.14, 6.58], [2.02, 7.37, 8.78], [4.69, 8.89, 10.93], [3.35, 8.09, 13.17], [4.69, 8.88, 15.41], [2.02, 7.37, 17.56], [3.36, 8.14, 19.76], [4.7, 8.92, 21.95], [2.01, 7.37, 24.14], [0.67, 0.39, 2.2], [3.36, 1.94, 4.39], [2.02, 1.16, 6.59], [0.66, 0.4, 8.79], [3.32, 1.96, 10.96], [1.98, 1.19, 13.17], [3.32, 1.96, 15.38], [0.66, 0.4, 17.55], [2.02, 1.16, 19.75], [3.36, 1.94, 21.95], [0.67, 0.39, 24.14], [2.01, 2.72, 2.2], [4.7, 4.27, 4.39], [3.35, 3.49, 6.58], [2.0, 2.72, 8.78], [4.7, 4.27, 10.98], [3.32, 3.49, 13.17], [4.7, 4.27, 15.36], [1.99, 2.72, 17.56], [3.35, 3.49, 19.76], [4.7, 4.27, 21.95], [2.01, 2.71, 24.14], [3.36, 5.04, 2.2], [6.04, 6.59, 4.39], [4.7, 5.81, 6.59], [3.36, 5.04, 8.78], [6.06, 6.62, 11.03], [4.69, 5.83, 13.17], [6.06, 6.61, 15.31], [3.36, 5.04, 17.56], [4.7, 5.81, 19.74], [6.04, 6.59, 21.95], [3.36, 5.04, 24.14], [4.7, 2.72, 2.2], [7.39, 4.26, 4.39], [6.04, 3.49, 6.58], [4.69, 2.72, 8.78], [7.39, 4.24, 10.94], [6.03, 3.45, 13.17], [7.39, 4.23, 15.39], [4.69, 2.72, 17.56], [6.04, 3.49, 19.75], [7.39, 4.26, 21.95], [4.7, 2.72, 24.14], [6.05, 5.04, 2.2], [8.73, 6.59, 4.39], [7.39, 5.82, 6.58], [6.05, 5.04, 8.79], [8.71, 6.63, 11.03], [7.38, 5.58, 13.17], [8.71, 6.63, 15.31], [6.05, 5.04, 17.55], [7.39, 5.82, 19.76], [8.73, 6.59, 21.95], [6.04, 5.04, 24.14], [-3.3, 5.67, 13.17]]}, "run_times": ["search for forms and paths on the learned potential PET-MAD, 12 runs (107 to 144 atoms): 2 to 3,283 s each on 8 vCPUs (AMD EPYC, Intel Xeon).", "search for forms and paths on the learned potential PET-MAD, 2 runs (143 to 145 atoms): 327 to 8,967 s each on 16 vCPUs (AMD EPYC, Intel Xeon).", "force constants on the learned potential PET-MAD, from which DFT's optimiser starts, 7 runs (143 to 144 atoms): 45 to 145 s each on 8 vCPUs (AMD EPYC, Intel Xeon).", "r²SCAN relaxations of forms, paths and saddles in the DFT code, 7 runs (143 to 144 atoms): 12 to 52 s each on one H100.", "r²SCAN single point, with a search for lower electronic states, in the DFT code, 12 runs (107 to 144 atoms): 33 to 66 s each on one H100.", "PBEsol stresses of the perfect crystal, for its lattice, in the DFT code (1 atoms): 6 s on 16 vCPUs (AMD EPYC).", "PBEsol single point, with a search for lower electronic states, in the DFT code, 4 runs (143 to 144 atoms): 26 to 31 s each on one H100.", "RPBE stresses of the perfect crystal, for its lattice, in the DFT code (1 atoms): 5 s on 16 vCPUs (AMD EPYC).", "RPBE single point, with a search for lower electronic states, in the DFT code, 4 runs (143 to 144 atoms): 31 to 35 s each on one H100.", "r²SCAN single point, with a search for lower electronic states, in the DFT code, 2 runs (108 to 144 atoms): 39 to 54 s each on one H200.", "PBEsol single point, with a search for lower electronic states, in the DFT code (144 atoms): 29 s on one H200.", "RPBE single point, with a search for lower electronic states, in the DFT code (144 atoms): 31 s on one H200.", "r²SCAN relaxations of forms, paths and saddles in the DFT code, 5 runs (107 to 108 atoms): 267 to 565 s each on 8 vCPUs (AMD EPYC 9755, Intel Xeon 6975P-C).", "PBEsol single point, with a search for lower electronic states, in the DFT code, 4 runs (107 to 108 atoms): 139 to 427 s each on 8 vCPUs (AMD EPYC, AMD EPYC 9755, Intel Xeon 6975P-C).", "RPBE single point, with a search for lower electronic states, in the DFT code, 4 runs (107 to 108 atoms): 259 to 444 s each on 8 vCPUs (AMD EPYC, AMD EPYC 9755)."]}